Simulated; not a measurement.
{"reaction": "MoOCl4 + SiCl2 → MoO(SiCl3)Cl3", "what": "Insertion in the gas: SiCl2 inserts into the Mo–Cl bond.", "about": "One reaction of two uncharged molecules in the gas. The first is a precursor for atomic layer or chemical vapour deposition, a fragment of one or the product of its earlier exchanges, and the other a co-reactant, etchant, by-product or radical that it may meet. Such reactions run where doses overlap, and are only analogues of those on a surface. The reaction was listed by rule, so the same pair may react faster in another way, and its molecules may never have been made. Each is taken as a monomer, though some, such as BH3 and many of Al's, dimerise. Formulas show which atoms are joined, and no multiple bonds.", "method": {"program": "PySCF 2.15.1, in Gaussian basis sets with density fitting. Elements beyond Kr have scalar-relativistic core potentials, and lighter ones no relativity.", "search": "The learned potential OrbMol-v2 searched each molecule's shapes, conformers and spins. It sought the path from random guesses with the bonds half made, and by drawing the free molecules together, and followed each saddle down on both sides. Isomers of one complex are taken to interconvert freely.", "structures": "The lowest few forms of each molecule and the lowest path's saddles were relaxed in ωB97X-D3(BJ), in def2-TZVP with def2-SVP on C and H. So were that path's intermediates, and the reactants' complex and the deepest one where the potential binds them by over 34 kJ/mol, in one whole spin. That functional also gave the harmonic vibrations (by finite differences), the dipoles, the Mayer bond orders and the Hirshfeld charges, whose free atoms are spherical, spin-restricted Hartree–Fock ones.", "energies": "Single points on those structures in def2-TZVPD, with no counterpoise correction. ωB97M-V is the main method, and each molecule has the spin that is lowest in it. Open shells are unrestricted, and so is a singlet saddle, pair's complex or molecule with a partly filled d shell, where ωB97X-D3(BJ) finds that lower. Those states were tested for stability only in that functional, from which the others start. The d⁰ molecules of Cr, Ru and Os were tested too, unless a doubt says otherwise, but are taken as open shells only where all four functionals prefer that by 8 kJ/mol or more, since exact exchange favours it. Other singlet molecules are restricted and untested. r²SCAN has no exact exchange, and usually puts barriers too low. Spin–orbit coupling is left out, but for the levels of free O, OH and halogen atoms, which are from separate first-order PBE0 runs in our DFT code.", "CCSD(T)": "On restricted Hartree–Fock orbitals with a frozen core, in def2-TZVPP, plus MP2's change on going to def2-QZVPP. It isn't extrapolated to a complete basis. Transition metals' outer s and p shells, and the d shells of Ga to Br and In to I, are correlated in these valence bases with no counterpoise correction, which overbinds their saddles and complexes (by up to 26 kJ/mol, or 39%, in a few tests in MP2).", "thermal_terms": "Ideal gases at 1 bar, of rigid rotors with unscaled harmonic vibrations, each in one conformer. The entropy of modes under about 100 cm⁻¹ is damped by Grimme's formula. All the methods share these terms.", "rates": "Transition-state theory from the free reactants over each saddle, with Eckart's tunnelling. That is in series with their meeting, as hard spheres 5 Å across, and with the products' parting, by detailed balance with such a meeting (or for a single product, with its falling apart at kT/h). They're forward rates, in the limit of high pressure, with any complex in a steady state. An error of 10 kJ/mol changes one eightfold at 300 °C. The shared entropies' error can be tenfold too, and isn't in the spread."}, "known_errors": ["Against measurements on small molecules, ωB97M-V missed three of our five marks. Its reaction enthalpies are off by 7 kJ/mol on average (8%) in 27 cases with no transition metal, which passed, and by 20 (24%) in 14 with one, which missed. Its 16 rates of abstraction are off threefold on average, which passed. Its 12 other rates are off twentyfold, and their changes between like cases by 106%, which missed. The worst are its only two of transition metals: Ti(NMe2)4 with NH3 is ten million times too slow, for no known reason, and Fe(CO)4 with H2, which changes spin, 20,000 times too fast. Its 20 activation energies are off by 7 kJ/mol (42%), which missed. In that order CCSD(T), which lacks that Ti case, is off by 6%, 16%, elevenfold, eightfold and 21%. Four more cases have no calculated rate. Nearly all the rates are of silanes and germanes, and none is of Mo, W, Ru, Rh or Ir, nor of an exchange between centres, a silylation, an addition to an oxo or a transfer of O.", "In 47 random cases with a rate, most of them small, a separate search from other random starts gave one over ten times higher in 1 (2%), by 300,000 times, and over ten times lower in 2.", "DFT refines only the potential's lowest saddle for a stage, unless that fails. "], "molecules": {"MoOCl4": {"spin": "singlet", "reacting_bonds": ["Mo–Cl 2.27 Å, order 1.09"], "charges_e": ["Mo +0.82"], "dipole_D": 0.01, "symmetry_number": 4}, "SiCl2": {"spin": "singlet", "dipole_D": 0.89, "symmetry_number": 2}, "MoO(SiCl3)Cl3": {"spin": "singlet", "reacting_bonds": ["Mo–Si 2.57 Å, order 0.84", "Si–Cl 2.03 Å, order 1.22"], "charges_e": ["Mo +0.70", "Si +0.20"], "dipole_D": 0.67, "symmetry_number": 1}}, "the_parted_bond_in_the_product": "Mo–Cl 3.63 Å, order 0.05", "reaction_enthalpy_at_298_K_kJ_mol": {"ωB97M-V": -198.2, "PW6B95-D3(BJ)": -194.0, "PBE0-D3(BJ)": -205.7, "r²SCAN-D4": -189.0, "CCSD(T)": -196.7, "range": "16.7 kJ/mol, 8% of their mean size", "signs": "agree"}, "of_which_zero_point_kJ_mol": 6.4, "reaction_entropy_at_298_K_J_mol_K": -170.1, "ωB97M-V_reaction_free_energy_at_1_bar_kJ_mol": {"100 °C": -134.0, "200 °C": -116.0, "300 °C": -98.0, "400 °C": -80.1}, "paths": [{"whole_spin": "singlet", "tries": 192, "path": "The lowest that one search found. A lower one may exist.", "another_search": "Those tries were in two searches, and the other's path is 6.5 powers of ten slower at 300 °C in ωB97M-V.", "stages": [{"no_barrier": "On the potential the free reactants can fall together into the product with no barrier. ωB97X-D3(BJ) single points at 21 places on that approach, from +1 to -245 kJ/mol over those molecules in their lowest spins, show none over 4 kJ/mol, though one between two of them wouldn't show, and that functional and basis tend to bind more than ωB97M-V does."}], "lowest_complexes_found": [{"what": "the reactants' complex", "enthalpy_over_the_free_reactants_at_298_K_kJ_mol": {"ωB97M-V": -32.0, "PW6B95-D3(BJ)": -43.0, "PBE0-D3(BJ)": -41.7, "r²SCAN-D4": -38.7, "range": "11.0 kJ/mol, 28% of their mean size", "signs": "agree"}, "entropy_at_298_K_J_mol_K": -162.2, "parting": ["Mo–Cl 2.44 Å, order 0.73"], "forming": ["Mo–Si 3.56 Å, order 0.04", "Si–Cl 2.44 Å, order 0.50"], "other_bonds_between_the_two": ["Mo–Cl 2.75 Å, order 0.43"], "charge_on_the_first_reactants_atoms_e": 0.13}]}], "rates": {"caution": "Some of these results are doubtful; see the notes after them.", "no_saddle": "The methods enter only by the reaction's free energy, so their agreement says nothing of the rate's error.", "°C": [100, 200, 300, 400], "log10_rate_constant_cm3_per_molecule_and_s": {"hard spheres": [-9.6, -9.5, -9.5, -9.5]}, "ωB97M-V_log10_chance_per_collision": [0.0, 0.0, 0.0, 0.0], "ωB97M-V_limited_at_300_°C_by": "the reactants' meeting, so this is only a ceiling, and the need to line up can make the real rate far lower", "notes_on_the_results": {"caution": ["The other search's path has a saddle, whose enthalpy in ωB97M-V is +13 kJ/mol over the free reactants, and gives a log10 rate constant of -16.0 at 300 °C. The path here may go through as narrow a pass, whose entropy its ceiling leaves out, so the real rate may be as low as that."]}}, "doubts": ["A single product has to lose its energy in collisions, so at a reactor's low pressure the rate can be far lower, or the product may fall apart in another way.", "Some of these results are doubtful; see the notes after them."], "notes_on_the_results": {"doubts": ["The other search's path has a saddle, whose enthalpy in ωB97M-V is +13 kJ/mol over the free reactants, and gives a log10 rate constant of -16.0 at 300 °C. The path here may go through as narrow a pass, whose entropy its ceiling leaves out, so the real rate may be as low as that."]}, "run_times": ["search over shapes, conformers and spins, with the learned potential OrbMol-v2, 3 runs (3 to 9 atoms): 10 to 31 s each on 4 vCPUs (AMD EPYC).", "ωB97X-D3(BJ) relaxations and vibrations, and single points in four functionals, in PySCF (6 atoms): 326 s on 8 vCPUs (AMD EPYC).", "ωB97X-D3(BJ) relaxations and vibrations, and single points in four functionals, in PySCF (3 atoms): 74 s on 4 vCPUs (AMD EPYC).", "ωB97X-D3(BJ) relaxations and vibrations, and single points in four functionals, in PySCF (9 atoms): 1,129 s on 16 vCPUs (AMD EPYC).", "search for a reaction's path, with the learned potential OrbMol-v2, 2 runs (9 atoms): 168 to 210 s each on 16 vCPUs (AMD EPYC, Intel Xeon).", "ωB97X-D3(BJ) saddle search and vibrations, and single points in four functionals, in PySCF (9 atoms): 6,475 s on 16 vCPUs (AMD EPYC).", "ωB97X-D3(BJ) relaxation of a complex, its vibrations, and single points in four functionals, in PySCF, 2 runs (9 atoms): 1,175 to 1,418 s each on 16 vCPUs (AMD EPYC, Intel Xeon).", "CCSD(T) in a triple-zeta basis, and MP2 in that and a quadruple-zeta one, in PySCF, 2 runs (9 atoms): 3,796 to 4,686 s each on 32 vCPUs (AMD EPYC).", "ωB97X-D3(BJ) single points along a path, in PySCF (9 atoms): 408 s on 16 vCPUs (Intel Xeon).", "CCSD(T) in a triple-zeta basis, and MP2 in that and a quadruple-zeta one, in PySCF (6 atoms): 504 s on 8 vCPUs (AMD EPYC).", "CCSD(T) in a triple-zeta basis, and MP2 in that and a quadruple-zeta one, in PySCF (3 atoms): 32 s on 4 vCPUs (AMD EPYC)."]}